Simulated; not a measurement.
{"material": "F-43m InSb(110) on R-3m NaHoS₂(10-14)", "family": "junctions of semiconductors and insulators", "design": {"substrate": "NaHoS2", "film": "InSb", "fit": 1}, "method": "One abrupt interface between two stoichiometric slabs in vacuum, at 0 K, with the film strained to the substrate. Indices are on the axes of each space group's standard setting. Each crystal was relaxed beforehand in r²SCAN+rVV10 in VASP. The learned potential PET-MAD ranked its faces and endings, and with D3 chose the arrangement, and but for magnetic metals and some other magnets set the film's thinning and inner displacements and each slab's far face, which DFT holds as they are. r²SCAN+rVV10 in our DFT code (PAW, 480 eV, dipole correction) relaxed up to 6 Å on each side of the interface, and the same atoms of each slab alone, for up to three pairs of endings. The values are those of the pair with the highest work of separation less the cost of its two cuts, which is the potential's less what the bare slabs gain in DFT. Band edges are those of the unstrained bulk crystals in HSE06, plus any spin–orbit shift from r²SCAN in VASP, lined up by the atoms' potentials in each slab's middle, and followed to the interface along any field there.", "check_against_measurements": {"summary": "The valence offsets were compared with published measurements on 103 pairs, whatever face was measured, and the conduction offsets on 40, many of them derived from measured gaps. They were 0.91 and 0.93 eV off (root mean square). Half of the valence offsets were within 0.38 eV, but 19 missed by over 1 eV, and the worst by 3.9 eV. Sorted afterwards, those with a face that is said to be made neutral by a partly filled plane, or with a warning of a field, did no better than predicting no change, and those with a gap of over 6 eV were about 1.2 eV off. The work and the dipole are unchecked. About a fifth of the library was added after this comparison: most of its magnets, ordered alloys and semimetals, every crystal of over 24 atoms, and those with Pr, Nd or a noble gas.", "properties": {"valence offset": {"bar": "missed, with a mean error in a change of 0.92 eV, against a bar of 0.35 and 1.76 for predicting no change", "least_change_taken_as_resolved": "0.95 eV"}, "conduction offset": {"bar": "missed, with a mean error in a change of 0.70 eV, against a bar of 0.35 and 1.42 for predicting no change", "least_change_taken_as_resolved": "0.95 eV"}}}, "known_limit": "Where our DFT code holds a lanthanide's 4f shell in the core, it uses pslibrary's PAW files with an added f projector. That projector was set by agreement with VASP, so a repeat in VASP isn't wholly independent. Our DFT code often warns that a k-mesh, which is shifted off Γ, lacks the crystal's symmetry. For 107 bulk crystals with that warning, the HSE06 gaps were within 0.1 eV of VASP's. Its effect on the slabs is untested.", "warnings": ["The 4f electrons of Ho are held in the core, as for a trivalent atom, by pslibrary's PAW files with an added f projector that was set by agreement with VASP.", "Nothing tests how far the two crystals would react in time, or whether this interface could be grown. Other faces, endings or oxygen contents can give very different values."], "caution": "Some of these results are doubtful; see the notes after them.", "substrate": {"formula": "NaHoS2", "space_group": "R-3m", "lattice_lengths_A": [3.932, 3.932, 19.651], "face": "(10-14)", "cells_in_the_ending": 1, "outer_planes_before_relaxing": "NaHoS₂, NaHoS₂ at 2.9 Å", "on_the_relaxed_bare_face": "each element's outermost atom lies at a depth of 0.0 Å for S, 0.1 Å for Na and 0.3 Å for Ho", "hse06_gap_eV": 3.11, "r2scan_rvv10_gap_without_spin_orbit_coupling_eV": 2.61, "spin_orbit_coupling_included": true, "bare_ionisation_energy_eV": 5.76, "bare_electron_affinity_eV": 2.65}, "film": {"formula": "InSb", "space_group": "F-43m", "lattice_lengths_A": [6.528, 6.528, 6.528], "face": "(110)", "cells_in_the_ending": 1, "outer_planes_before_relaxing": "InSb, InSb at 2.3 Å", "on_the_relaxed_bare_face": "each element's outermost atom lies at a depth of 0.0 Å for Sb and 0.8 Å for In", "note": "The lattice lengths are the unstrained crystal's, and the bare levels the strained film's.", "hse06_gap_eV": 0.09, "r2scan_rvv10_gap_without_spin_orbit_coupling_eV": 0.09, "spin_orbit_coupling_included": true, "bare_ionisation_energy_eV": 4.65, "bare_electron_affinity_eV": 4.56}, "fit": "3 cells of InSb(110) on 3 of NaHoS₂(10-14), with [1-1-2] along [20-2-1], in 94.0 Å² and 144 atoms; the film is strained by +4.3% and −0.3% in the plane and −1.1% along its normal", "values": {"valence_offset_eV": 1.5, "conduction_offset_eV": -1.52, "work_of_separation_J_per_m2": 0.32, "shortest_distance_across_A": 2.73, "interface_dipole_eV": 0.39, "alignment": "straddling (type I), with the lower conduction edge in InSb and the higher valence edge in InSb"}, "standard_errors": {}, "definitions": {"valence_offset_eV": "The film's valence edge less the substrate's.", "conduction_offset_eV": "The film's conduction edge less the substrate's.", "work_of_separation_J_per_m2": "The energy to part the interface into two relaxed slabs, with the film still strained.", "shortest_distance_across_A": "The shortest distance between an atom of the substrate and one of the film.", "interface_dipole_eV": "How far joining raises the film's levels against the substrate's, from where a common vacuum level puts them."}, "search": ["the learned potential PET-MAD, with D3's dispersion, relaxed 32 placings, and has a work of separation of 0.33 J/m² for this one", "NaHoS₂ ends, before relaxing and in one cell of its face, in NaHoS₂, NaHoS₂ at 2.9 Å", "InSb ends, before relaxing and in one cell of its face, in InSb, InSb at 2.3 Å", "the potential has no spin, and was given Y in place of Ho"], "other_endings": [], "bonding": "shortest distance across 2.73 Å (In–S, the film's atom first); contacts within 1.17 times their covalent radii and 0.7 Å of both atoms' shortest: In–S 1.1 per nm² at 2.73 Å, Sb–Na 1.1 per nm² at 3.14 Å, Sb–Ho 2.1 per nm² at 3.29–3.30 Å", "structure": {"cell_A": [[0.0, 7.97, 0.0], [-11.797, 0.0, 0.0], [0.0, 0.0, 56.0]], "symbols": "S Na Ho S S Na Ho S S Na Ho S S Na Ho S S Na Ho S S Na Ho S S Na Ho S S Na Ho S S Na Ho S S Na Ho S S Na Ho S S Na Ho S S Na Ho S S Na Ho S S Na Ho S S Na Ho S S Na Ho S S Na Ho S S Na Ho S S Na Ho S S Na Ho S In Sb In Sb In Sb In Sb In Sb In Sb In Sb In Sb In Sb In Sb In Sb In Sb In Sb In Sb In Sb In Sb In Sb In Sb In Sb In Sb In Sb In Sb In Sb In Sb In Sb In Sb In Sb In Sb In Sb In Sb", "substrate_atoms": 84, "positions_from_the_learned_potential_A": [[-5.9, 6.38, 7.55], [-7.86, 4.3, 7.68], [-7.86, 0.18, 7.84], [-5.9, 2.11, 7.76], [-3.93, 0.34, 10.48], [-5.9, 6.21, 10.48], [-5.9, 2.27, 10.49], [-7.87, 4.14, 10.58], [-5.9, 2.31, 13.25], [-7.86, 0.21, 13.33], [-7.86, 4.19, 13.33], [-5.9, 6.08, 13.4], [-3.93, 4.25, 16.05], [-5.9, 2.15, 16.12], [-5.9, 6.13, 16.12], [-7.86, 0.05, 16.2], [-5.9, 6.19, 18.85], [-7.86, 4.09, 18.92], [-7.86, 0.1, 18.92], [-5.9, 1.99, 19.0], [-3.94, 0.16, 21.65], [-5.91, 6.04, 21.7], [-5.92, 2.04, 21.77], [-7.88, 3.97, 21.84], [-5.88, 2.16, 24.52], [-7.87, 7.95, 24.52], [-3.95, 4.11, 24.36], [-5.88, 5.93, 24.48], [-1.96, 6.38, 7.55], [-3.93, 4.3, 7.68], [-3.93, 0.18, 7.84], [-1.97, 2.11, 7.76], [-11.8, 0.34, 10.48], [-1.97, 6.21, 10.48], [-1.97, 2.27, 10.49], [-3.93, 4.14, 10.58], [-1.97, 2.31, 13.25], [-3.93, 0.21, 13.33], [-3.93, 4.19, 13.33], [-1.97, 6.08, 13.4], [-0.0, 4.25, 16.05], [-1.97, 2.15, 16.12], [-1.97, 6.13, 16.12], [-3.93, 0.05, 16.2], [-1.97, 6.19, 18.85], [-3.93, 4.09, 18.92], [-3.93, 0.1, 18.92], [-1.97, 1.99, 19.0], [-11.79, 0.14, 21.69], [-1.94, 6.04, 21.8], [-1.96, 2.03, 21.75], [-3.93, 3.94, 21.74], [-2.06, 2.11, 24.46], [-3.92, 7.91, 24.47], [-0.05, 3.92, 24.59], [-1.94, 5.79, 24.71], [-9.83, 6.38, 7.55], [-11.79, 4.3, 7.68], [-11.8, 0.18, 7.84], [-9.83, 2.11, 7.76], [-7.86, 0.34, 10.48], [-9.83, 6.21, 10.48], [-9.83, 2.27, 10.49], [-0.0, 4.14, 10.58], [-9.83, 2.31, 13.25], [-11.8, 0.21, 13.33], [-11.8, 4.19, 13.33], [-9.83, 6.08, 13.4], [-7.86, 4.25, 16.05], [-9.83, 2.15, 16.12], [-9.83, 6.13, 16.12], [-11.8, 0.05, 16.2], [-9.83, 6.19, 18.85], [-11.8, 4.09, 18.92], [-11.8, 0.1, 18.92], [-9.83, 1.99, 19.0], [-7.87, 0.14, 21.67], [-9.86, 6.03, 21.72], [-9.82, 2.05, 21.77], [-11.78, 3.94, 21.87], [-9.74, 2.12, 24.45], [-0.06, 7.97, 24.68], [-7.8, 4.07, 24.58], [-9.96, 5.83, 25.13], [-6.25, 3.64, 47.65], [-3.53, 3.87, 48.45], [-6.54, 0.08, 46.0], [-7.58, 5.4, 45.92], [-6.52, 4.03, 43.66], [-3.62, 4.03, 43.66], [-6.52, 0.04, 41.38], [-7.56, 5.36, 41.38], [-6.52, 4.03, 39.1], [-3.62, 4.03, 39.1], [-6.52, 0.04, 36.82], [-7.56, 5.36, 36.82], [-6.52, 4.03, 34.53], [-3.62, 4.03, 34.53], [-6.52, 0.04, 32.25], [-7.56, 5.36, 32.25], [-6.54, 3.96, 30.03], [-3.69, 4.15, 30.09], [-6.21, 7.62, 28.25], [-7.38, 5.12, 27.65], [-10.18, 0.98, 47.65], [-7.46, 1.21, 48.45], [-10.48, 5.39, 46.0], [-11.52, 2.74, 45.92], [-10.45, 1.37, 43.66], [-7.56, 1.38, 43.66], [-10.45, 5.36, 41.38], [-11.49, 2.7, 41.38], [-10.45, 1.37, 39.1], [-7.56, 1.38, 39.1], [-10.45, 5.36, 36.82], [-11.49, 2.7, 36.82], [-10.45, 1.37, 34.53], [-7.56, 1.38, 34.53], [-10.45, 5.36, 32.25], [-11.49, 2.7, 32.25], [-10.52, 1.39, 29.91], [-7.62, 1.35, 29.98], [-10.2, 5.2, 27.75], [-11.53, 2.64, 27.57], [-2.32, 6.3, 47.65], [-11.39, 6.53, 48.45], [-2.61, 2.73, 46.0], [-3.65, 0.08, 45.92], [-2.59, 6.69, 43.66], [-11.49, 6.69, 43.66], [-2.59, 2.7, 41.38], [-3.62, 0.05, 41.38], [-2.59, 6.69, 39.1], [-11.49, 6.69, 39.1], [-2.59, 2.7, 36.82], [-3.62, 0.05, 36.82], [-2.59, 6.69, 34.53], [-11.49, 6.69, 34.53], [-2.59, 2.7, 32.25], [-3.62, 0.05, 32.25], [-2.53, 6.75, 29.94], [-11.44, 6.68, 29.89], [-2.43, 2.42, 28.32], [-3.51, 7.92, 27.56]], "relaxed_positions_A": [[-5.9, 6.38, 7.55], [-7.86, 4.3, 7.68], [-7.86, 0.18, 7.84], [-5.9, 2.11, 7.76], [-3.93, 0.34, 10.48], [-5.9, 6.21, 10.48], [-5.9, 2.27, 10.49], [-7.87, 4.14, 10.58], [-5.9, 2.31, 13.25], [-7.86, 0.21, 13.33], [-7.86, 4.19, 13.33], [-5.9, 6.08, 13.4], [-3.93, 4.25, 16.05], [-5.9, 2.15, 16.12], [-5.9, 6.13, 16.12], [-7.86, 0.05, 16.2], [-5.9, 6.19, 18.85], [-7.86, 4.09, 18.92], [-7.86, 0.1, 18.92], [-5.9, 1.99, 19.0], [-3.94, 0.17, 21.63], [-5.91, 6.04, 21.69], [-5.92, 2.04, 21.75], [-7.88, 3.96, 21.82], [-5.88, 2.17, 24.5], [-7.86, 7.95, 24.52], [-3.94, 4.1, 24.33], [-5.88, 5.9, 24.45], [-1.96, 6.38, 7.55], [-3.93, 4.3, 7.68], [-3.93, 0.18, 7.84], [-1.97, 2.11, 7.76], [-11.8, 0.34, 10.48], [-1.97, 6.21, 10.48], [-1.97, 2.27, 10.49], [-3.93, 4.14, 10.58], [-1.97, 2.31, 13.25], [-3.93, 0.21, 13.33], [-3.93, 4.19, 13.33], [-1.97, 6.08, 13.4], [0.0, 4.25, 16.05], [-1.97, 2.15, 16.12], [-1.97, 6.13, 16.12], [-3.93, 0.05, 16.2], [-1.97, 6.19, 18.85], [-3.93, 4.09, 18.92], [-3.93, 0.1, 18.92], [-1.97, 1.99, 19.0], [-11.79, 0.16, 21.67], [-1.94, 6.04, 21.79], [-1.96, 2.02, 21.73], [-3.93, 3.92, 21.73], [-2.06, 2.11, 24.44], [-3.92, 7.91, 24.45], [-0.05, 3.92, 24.54], [-1.94, 5.77, 24.68], [-9.83, 6.38, 7.55], [-11.79, 4.3, 7.68], [-11.8, 0.18, 7.84], [-9.83, 2.11, 7.76], [-7.86, 0.34, 10.48], [-9.83, 6.21, 10.48], [-9.83, 2.27, 10.49], [-0.0, 4.14, 10.58], [-9.83, 2.31, 13.25], [-11.8, 0.21, 13.33], [-11.8, 4.19, 13.33], [-9.83, 6.08, 13.4], [-7.86, 4.25, 16.05], [-9.83, 2.15, 16.12], [-9.83, 6.13, 16.12], [-11.8, 0.05, 16.2], [-9.83, 6.19, 18.85], [-11.8, 4.09, 18.92], [-11.8, 0.1, 18.92], [-9.83, 1.99, 19.0], [-7.87, 0.16, 21.65], [-9.86, 6.04, 21.72], [-9.82, 2.05, 21.76], [-11.78, 3.92, 21.85], [-9.73, 2.13, 24.43], [-0.06, 7.96, 24.68], [-7.8, 4.06, 24.52], [-9.95, 5.8, 25.11], [-6.26, 3.64, 47.65], [-3.54, 3.87, 48.45], [-6.55, 0.08, 45.99], [-7.59, 5.4, 45.92], [-6.53, 4.03, 43.66], [-3.63, 4.03, 43.66], [-6.53, 0.04, 41.38], [-7.57, 5.36, 41.38], [-6.53, 4.03, 39.09], [-3.63, 4.03, 39.1], [-6.53, 0.04, 36.81], [-7.57, 5.36, 36.81], [-6.53, 4.03, 34.53], [-3.63, 4.03, 34.53], [-6.53, 0.04, 32.25], [-7.57, 5.36, 32.25], [-6.55, 3.97, 30.03], [-3.69, 4.14, 30.06], [-6.23, 7.6, 28.24], [-7.4, 5.1, 27.63], [-10.19, 0.98, 47.65], [-7.47, 1.22, 48.45], [-10.49, 5.39, 45.99], [-11.53, 2.74, 45.92], [-10.46, 1.37, 43.66], [-7.57, 1.38, 43.66], [-10.46, 5.36, 41.38], [-11.5, 2.71, 41.38], [-10.46, 1.37, 39.09], [-7.57, 1.38, 39.1], [-10.46, 5.36, 36.81], [-11.5, 2.71, 36.81], [-10.46, 1.37, 34.53], [-7.57, 1.38, 34.53], [-10.46, 5.36, 32.25], [-11.5, 2.71, 32.25], [-10.52, 1.4, 29.92], [-7.63, 1.35, 29.97], [-10.23, 5.16, 27.75], [-11.51, 2.59, 27.54], [-2.32, 6.3, 47.65], [-11.4, 6.53, 48.45], [-2.62, 2.73, 45.99], [-3.66, 0.09, 45.92], [-2.6, 6.69, 43.66], [-11.5, 6.69, 43.66], [-2.6, 2.7, 41.38], [-3.63, 0.05, 41.38], [-2.6, 6.69, 39.09], [-11.5, 6.69, 39.1], [-2.6, 2.7, 36.81], [-3.63, 0.05, 36.81], [-2.6, 6.69, 34.53], [-11.5, 6.69, 34.53], [-2.6, 2.7, 32.25], [-3.63, 0.05, 32.25], [-2.54, 6.74, 29.95], [-11.46, 6.68, 29.88], [-2.41, 2.4, 28.3], [-3.52, 7.9, 27.56]], "largest_force_eV_per_A": 0.027}, "notes_on_the_results": {"warnings": ["r²SCAN inverts InSb's bands, at least with spin–orbit coupling, so its shifts are those of its p and s levels at Γ, which were told apart once beforehand. Its edges are less sure for that."]}, "run_times": ["structure search with the learned potential PET-MAD and D3 (144 atoms): 300 s on 16 vCPUs (AMD EPYC).", "r²SCAN+rVV10 potentials and edges of a bulk crystal in our DFT code, 2 runs (2 to 4 atoms): 4 to 5 s each on 16 vCPUs (AMD EPYC).", "HSE06 band edges of a bulk crystal in our DFT code (4 atoms): 23 s on 16 vCPUs (Intel Xeon).", "HSE06 band edges of a bulk crystal in our DFT code (2 atoms): 6 s on 16 vCPUs (AMD EPYC).", "r²SCAN+rVV10 relaxation of a slab in our DFT code, 3 runs (60 to 144 atoms): 49 to 382 s each on 16 vCPUs (AMD EPYC, Intel Xeon).", "r²SCAN+rVV10 single point of a slab in our DFT code, 3 runs (60 to 144 atoms): 42 to 616 s each on 16 vCPUs (AMD EPYC, Intel Xeon)."]}